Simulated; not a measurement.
{"formula": "CeOBr2", "space_group": "P2_1/m", "property": "orbital make-up of the electronic states", "method": {"name": "r²SCAN+rVV10, with Löwdin's projections of the states", "program": "our DFT code", "known_error": "In our tests on 61 crystals, our DFT code and VASP agreed within 0.05 eV on a centre and 1 point on a share nine times in ten, but another choice of orbitals often changes a share by 10 to 60% of itself, and typically moves a centre by 0.1 eV, or by 0.3 for an early metal's d and 0.7 for a metal's p."}, "notes": ["Our DFT code projects the states on free atoms' orbitals, made orthogonal by Löwdin's method, and our own script averages over energy, so counts and shares are approximate.", "A shell's centre is the mean energy of the middle 80% of its filled states, over all its element's atoms, and its marks are the means around their 10% and 90% points. Its count includes its share of the bonds, so a formally empty shell has one too.", "What a shell has below the lowest energy that is counted, as in the 2s bands of N, O and F, is left out, so its count can be short.", "Energies are from the valence-band top, and states are counted down to −12 eV. A shell may have gaps between its marks, so its centre is a mean and needn't be a level. Weight in a distant band can pull a mark far out, and the centre too.", "The shares of the highest filled and the lowest empty state are means over any states that are degenerate with them. Those within 0.3 eV can differ, since a flatter band nearby can outweigh that state.", "The rest of the states lies in shells that aren't named, such as most elements' outer s, or in no orbital, as between the atoms. Most metals' empty p shells aren't projected on, so their neighbours' counts and shares take in part of that weight.", "The d shell of Ce is wide enough to take in part of the neighbours' states, so its weight in the filled states can be too high.", "These states are calculated without spin–orbit coupling, which would split Br 4p and Ce 4f.", "The remaining notes are on the crystal's structure and ground state.", "The gap of a halide in r²SCAN+rVV10 is typically 25 to 35% too narrow, by our tests."], "caution": "The crystal's structure or ground state is in some doubt; see the notes after the results.", "structure": {"cell": {"a": 6.763, "b": 3.8, "c": 8.536, "beta": 115.84}, "sites": [["Ce", "2e", 0.1309, 0.25, 0.3927], ["O", "2e", 0.8571, 0.25, 0.4728], ["Br", "2e", 0.1578, 0.25, 0.8759], ["Br", "2e", 0.5819, 0.25, 0.7026]], "relaxed_in": "r²SCAN+rVV10", "starting_structure": "a guess, made by putting other elements into another crystal's structure, and relaxing or resizing it with learned potentials"}, "values": {"filled_shells": {"Ce 5d": {"electrons_per_atom": 1.5, "centre_eV": -2.79, "lower_mark_eV": -3.8, "upper_mark_eV": -1.0}, "Ce 4f": {"electrons_per_atom": 0.9, "centre_eV": -1.4, "lower_mark_eV": -3.1, "upper_mark_eV": -0.3}, "O 2p": {"electrons_per_atom": 4.5, "centre_eV": -2.7, "lower_mark_eV": -3.8, "upper_mark_eV": -1.1}, "Br 4p": {"electrons_per_atom": 5.2, "centre_eV": -1.24, "lower_mark_eV": -2.6, "upper_mark_eV": -0.3}}, "shares_within_0.3_eV_of_the_valence_band_top_percent": {"Br 4p": 86, "Ce 4f": 6, "O 2p": 5, "Ce 5d": 1, "the rest": 1}, "shares_within_0.3_eV_of_the_conduction_band_bottom_percent": {"Ce 4f": 96, "Br 4p": 3, "Ce 5d": 1}, "shares_of_the_highest_filled_state_percent": {"Br 4p": 83, "Ce 4f": 9, "O 2p": 6, "Ce 5d": 1, "the rest": 1}, "shares_of_the_lowest_empty_state_percent": {"Ce 4f": 98, "Br 4p": 1}}, "ground_state": {"method": "r²SCAN+rVV10", "program": "our DFT code", "energy_above_hull_meV_per_atom": 0, "magnetic_order": "none"}, "notes_on_the_results": {"notes": ["The remaining notes are on the crystal's structure and ground state.", "The crystal's relaxation moved far from the starting structure."]}, "run_times": {"this_property": ["Our DFT code, r²SCAN+rVV10 single point with density of states (8 atoms, 112 k-points, 1,080-point k-mesh for the density of states): 24 s on 16 vCPUs (Intel Xeon)."]}}